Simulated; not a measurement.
{"series": "Pairs of Cu on a site of Zn with a defect on a site of Zn in wurtzite ZnO, at the charge +2", "what_changes": "the partner", "about": "These values are gathered from the members' own records, and the series may have further members that aren't given here. A pair of members is compared in the methods that have both. The methods disagree on it if two put it in opposite orders, each by more than any stated margin, and it's otherwise too close to tell if one is within that margin. Signs are counted likewise. A percentage is null where the mean size is within the margin. Agreement between methods doesn't show that they're right.", "quantities": [{"quantity": "the relaxation volume with the Fermi level tied to the conduction band's edge, in Å³", "methods_and_checks": ["Plane-wave PAW DFT, from supercells' stresses, with each method on its own lattice. Against measurements, and as a share of their mean size, HSE06 missed the volumes of 12 dopants in Si, Ge, GaAs and diamond by 20% on average, the pressure shifts of 16 levels in Si, Ge, GaAs and InP by 19%, and the traceless dipoles of 6 defects in Si and diamond by 26%, with every clear sign right. Most of those levels' shifts are largely the band's own. No other host was checked, and so no oxide or nitride."], "members": [{"member": "Si on a site of Zn", "HSE06": 6.7, "DD-r²SCAN": 6.1, "r²SCAN": 5.4, "HSEsol": 6.0}, {"member": "Sn on a site of Zn", "HSE06": 17.2, "DD-r²SCAN": 16.5, "r²SCAN": 15.9, "HSEsol": 16.1}], "agreement": {"margin": 0.7, "all methods": {"on_each_member's_sign": {"agree": 2, "disagree": 0}, "on_each_pair's_order": {"agree": 1, "disagree": 0}}, "DD-r²SCAN against HSE06": {"on_each_member's_sign": {"agree": 2, "disagree": 0}, "on_each_pair's_order": {"agree": 1, "disagree": 0}, "mean_difference": -0.65, "mean_absolute_difference_as_percent_of_the_mean_size": 5.4, "mean_absolute_difference_in_changes_between_members_as_percent_of_their_mean_size": 1.0}, "r²SCAN against HSE06": {"on_each_member's_sign": {"agree": 2, "disagree": 0}, "on_each_pair's_order": {"agree": 1, "disagree": 0}, "mean_difference": -1.3, "mean_absolute_difference_as_percent_of_the_mean_size": 10.9, "mean_absolute_difference_in_changes_between_members_as_percent_of_their_mean_size": 0.0}, "HSEsol against HSE06": {"on_each_member's_sign": {"agree": 2, "disagree": 0}, "on_each_pair's_order": {"agree": 1, "disagree": 0}, "mean_difference": -0.9, "mean_absolute_difference_as_percent_of_the_mean_size": 7.5, "mean_absolute_difference_in_changes_between_members_as_percent_of_their_mean_size": 3.8}}}]}